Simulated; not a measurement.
{"series": "Ordered monolayers: R–COOH → RCOO* + H*; bare rutile TiO₂(110); 2.09 molecules per nm²", "what_changes": "the tail", "about": "These values are gathered from the members' own records, and the series may have further members that aren't given here. A pair of members is compared in the methods that have both. The methods disagree on it if two put it in opposite orders, each by more than any stated margin, and it's otherwise too close to tell if one is within that margin. Signs are counted likewise. A percentage is null where the mean size is within the margin. Agreement between methods doesn't show that they're right.", "quantities": [{"quantity": "the energy of the equation, per molecule, in eV", "methods_and_checks": ["Plane-wave PAW DFT in VASP 6.6.1, at 0 K with no vibrations. rev-vdW-DF2 relaxed the structures, and r²SCAN+rVV10, optB88-vdW and BEEF-vdW are single points on those. These calculations missed our marks against measured monolayers, as their changes of work function are off by 69 to 87%, mostly too negative, and their energies are unchecked. A second, harder search of 55 random layers found a packing over 0.1 eV lower for 3 of them, by up to 0.3 eV (16%). It moved their changes of work function, which depend strongly on the packing, by about 0.14 eV (12%) on average, and by up to 1.6 eV."], "members": [{"member": "R = 1H,1H,2H,2H-perfluorohexyl", "rev-vdW-DF2": -2.27, "r²SCAN+rVV10": -2.62, "optB88-vdW": -2.64, "BEEF-vdW": -1.87}, {"member": "R = pentafluorophenyl", "rev-vdW-DF2": -2.11, "r²SCAN+rVV10": -2.43, "optB88-vdW": -2.36, "BEEF-vdW": -1.64}, {"member": "R = 1H,1H,2H,2H-perfluorodecyl", "rev-vdW-DF2": -2.44, "r²SCAN+rVV10": -2.85, "optB88-vdW": -2.99, "BEEF-vdW": -2.14}], "agreement": {"margin": 0.1, "all methods": {"on_each_member's_sign": {"agree": 3, "disagree": 0}, "on_each_pair's_order": {"agree": 3, "disagree": 0}}, "r²SCAN+rVV10 against rev-vdW-DF2": {"on_each_member's_sign": {"agree": 3, "disagree": 0}, "on_each_pair's_order": {"agree": 3, "disagree": 0}, "mean_difference": -0.36, "mean_absolute_difference_as_percent_of_the_mean_size": 15.8, "mean_absolute_difference_in_changes_between_members_as_percent_of_their_mean_size": 27.3}, "optB88-vdW against rev-vdW-DF2": {"on_each_member's_sign": {"agree": 3, "disagree": 0}, "on_each_pair's_order": {"agree": 3, "disagree": 0}, "mean_difference": -0.39, "mean_absolute_difference_as_percent_of_the_mean_size": 17.2, "mean_absolute_difference_in_changes_between_members_as_percent_of_their_mean_size": 90.9}, "BEEF-vdW against rev-vdW-DF2": {"on_each_member's_sign": {"agree": 3, "disagree": 0}, "on_each_pair's_order": {"agree": 3, "disagree": 0}, "mean_difference": 0.39, "mean_absolute_difference_as_percent_of_the_mean_size": 17.2, "mean_absolute_difference_in_changes_between_members_as_percent_of_their_mean_size": 51.5}}}, {"quantity": "the change of work function, in eV", "methods_and_checks": ["Plane-wave PAW DFT in VASP 6.6.1, at 0 K with no vibrations. rev-vdW-DF2 relaxed the structures, and r²SCAN+rVV10, optB88-vdW and BEEF-vdW are single points on those. These calculations missed our marks against measured monolayers, as their changes of work function are off by 69 to 87%, mostly too negative, and their energies are unchecked. A second, harder search of 55 random layers found a packing over 0.1 eV lower for 3 of them, by up to 0.3 eV (16%). It moved their changes of work function, which depend strongly on the packing, by about 0.14 eV (12%) on average, and by up to 1.6 eV."], "members": [{"member": "R = 1H,1H,2H,2H-perfluorohexyl", "rev-vdW-DF2": -0.86, "r²SCAN+rVV10": -0.88, "optB88-vdW": -0.85, "BEEF-vdW": -0.78}, {"member": "R = pentafluorophenyl", "rev-vdW-DF2": -0.57, "r²SCAN+rVV10": -0.6, "optB88-vdW": -0.55, "BEEF-vdW": -0.47}, {"member": "R = 1H,1H,2H,2H-perfluorodecyl", "rev-vdW-DF2": -0.62, "r²SCAN+rVV10": -0.63, "optB88-vdW": -0.61, "BEEF-vdW": -0.54}], "agreement": {"margin": 0.3, "all methods": {"on_each_member's_sign": {"agree": 3, "disagree": 0}, "on_each_pair's_order": {"agree": 0, "disagree": 0, "too_close_to_tell": 3}}, "r²SCAN+rVV10 against rev-vdW-DF2": {"on_each_member's_sign": {"agree": 3, "disagree": 0}, "on_each_pair's_order": {"agree": 0, "disagree": 0, "too_close_to_tell": 3}, "mean_difference": -0.02, "mean_absolute_difference_as_percent_of_the_mean_size": 2.9, "mean_absolute_difference_in_changes_between_members_as_percent_of_their_mean_size": null}, "optB88-vdW against rev-vdW-DF2": {"on_each_member's_sign": {"agree": 3, "disagree": 0}, "on_each_pair's_order": {"agree": 0, "disagree": 0, "too_close_to_tell": 3}, "mean_difference": 0.0133, "mean_absolute_difference_as_percent_of_the_mean_size": 2.0, "mean_absolute_difference_in_changes_between_members_as_percent_of_their_mean_size": null}, "BEEF-vdW against rev-vdW-DF2": {"on_each_member's_sign": {"agree": 3, "disagree": 0}, "on_each_pair's_order": {"agree": 0, "disagree": 0, "too_close_to_tell": 3}, "mean_difference": 0.0867, "mean_absolute_difference_as_percent_of_the_mean_size": 12.7, "mean_absolute_difference_in_changes_between_members_as_percent_of_their_mean_size": null}}}]}